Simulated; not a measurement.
{"formula": "Ra2PbO4", "space_group": "I4/mmm", "property": "band gap", "method": {"name": "HSE06, without phonons or spin–orbit coupling, but for the values that name the coupling", "program": "dft", "known_error": "In our tests on 150 semiconductors to which it gave 1 to 4 eV, HSE06 missed the measured gap by 0.3 eV on average, and was up to about 1 eV too narrow in ionic ones."}, "notes": ["HSE06's band edges were sought on its k-mesh, at points where the ground state's bands lie at or near their edges, and where its own levels pointed to a narrower gap. So a place that symmetry doesn't fix is usually taken from those bands, and is only rough.", "The change that spin–orbit coupling makes to the gap is from HSE06 made self-consistent with it.", "In our tests on 16 gaps under 4 eV, HSE06 with the coupling was 0.2 eV narrower than measured on average, and it can be 1 eV narrower in an ionic crystal.", "Coordinates of k are in the reciprocal axes of the conventional cell.", "The remaining notes are on the crystal's structure and ground state.", "Rough estimates, from structures that learned potentials relaxed, put some other structures of this formula higher, and DFT didn't calculate them.", "Nearly all the compounds of Ra from which the hull is built are copies of like elements' compounds, so a missing competing phase is likelier than usual."], "values": {"band_gap_eV": 2.18, "gap_type": "indirect", "valence_top_at": "zone-boundary point k = (0.5, 0.5, 0)", "conduction_bottom_at": "Γ", "least_direct_gap_eV": 2.83, "least_direct_gap_at": "near k = (0.06, 0, 0)", "band_gap_with_spin_orbit_eV": 2.12, "least_direct_gap_with_spin_orbit_eV": 2.76}, "structure": {"cell": {"a": 4.38, "c": 13.673}, "sites": [["Ra", "4e", 0, 0, 0.3558], ["Pb", "2a", 0, 0, 0], ["O", "4c", 0, 0.5, 0], ["O", "4e", 0, 0, 0.1579]], "relaxed_in": "r²SCAN", "starting_structure": "a guess, made by putting other elements into another crystal's structure, with its cell estimated from like compounds, by learned potentials and a fit to DFT's volumes"}, "ground_state": {"method": "r²SCAN", "program": "dft", "energy_above_hull_meV_per_atom": 0, "band_gap_eV": 1.55, "band_gap_with_spin_orbit_eV": 1.49, "magnetic_order": "none"}, "run_times": {"this_property": ["HSE06 single point with band energies, 2 runs (7 atoms): 7 s (32 k-points, bands at 1 k-point) and 11 s (64 k-points, bands at 6 k-points) on 16 vCPUs.", "HSE06+SOC single point with band energies (7 atoms, 32 k-points, bands at 1 k-point): 2.1 min on 32 vCPUs (AMD EPYC).", "Together these used 71 vCPU-minutes."]}}